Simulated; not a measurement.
{"formula": "Mn6ZnGe6", "space_group": "P6/mmm", "property": "plasma frequency and Fermi velocity", "method": {"name": "r²SCAN", "program": "The DFT code and BoltzTraP2 26.3.1", "known_error": "In our tests on 28 metals, its plasma frequencies missed the measured ones by 13% in the median and were mostly too high, most of all in the magnets Fe and FeSn, at 1.7 and 2.6 times the measured."}, "notes": ["BoltzTraP2 interpolated the bands from 585 irreducible k-points. The sums over the Fermi surface are at 300 K, without spin–orbit coupling. The plasma frequency is Drude's, unscreened. All electrons are taken to have one mean free path λ, which isn't calculated. Correlations that make electrons heavier are left out.", "These are the figures of the magnetic order that is given, and can change much with that order.", "The remaining notes are on the crystal's structure and ground state.", "r²SCAN can give a metal moments that are too large, or that the real one lacks, and can choose the wrong order."], "caution": "The crystal's structure or ground state is in some doubt; see the notes after the results.", "structure": {"cell": {"a": 5.15, "c": 8.177}, "sites": [["Mn", "6i", 0.5, 0, 0.2509], ["Zn", "1a", 0, 0, 0], ["Ge", "2c", "1/3", "2/3", 0], ["Ge", "2d", "1/3", "2/3", 0.5], ["Ge", "2e", 0, 0, 0.3107]], "relaxed_in": "r²SCAN", "starting_structure": "a guess, made by putting other elements into another crystal's structure, and relaxing or resizing it with learned potentials"}, "values": {"plasma_frequency_eV": 4.05, "rms_fermi_velocity_1e5_m_per_s": 5.44, "resistivity_times_mean_free_path_1e-16_ohm_m2": 18.5, "lowest_plasma_frequency_eV": 3.36, "highest_plasma_frequency_eV": 5.16, "resistivity_times_mean_free_path_along_best_axis_1e-16_ohm_m2": 13.3, "resistivity_times_mean_free_path_along_worst_axis_1e-16_ohm_m2": 23.0, "spin_polarisation_of_current_percent": 36}, "ground_state": {"method": "r²SCAN", "program": "dft", "energy_above_hull_meV_per_atom": 102, "magnetic_order": "ferromagnetic", "kind_of_order_is_decided_in_this_method": false}, "notes_on_the_results": {"notes": ["The plasma frequency is 3.36 eV in the ab plane and 5.16 along c, with a root mean square of 4.05.", "The resistivity times λ is 23.0 × 10⁻¹⁶ Ω m² in the ab plane and 13.3 along c, with a harmonic mean of 18.5.", "The mean plasma frequency is 3.33 eV for the majority spin and 2.29 eV for the minority spin, which add in squares. In these sums the two spins have 0.15 and 0.15 states per eV and atom, with root-mean-square velocities of 6.35 and 4.35 × 10⁵ m/s. With one relaxation time, the current's spin polarisation is 36%, in favour of the majority spin.", "The remaining notes are on the crystal's structure and ground state.", "The magnetic order is undecided, since the lowest states are too close to rank with confidence."]}, "run_times": {"this_property": ["r²SCAN single point with band energies, 8 runs (13 atoms, 600 k-points, spin-polarised): from 16 s (bands at 105 k-points) to 88 s (bands at 320 k-points) on 16 vCPUs, summing to 5.2 min.", "BoltzTraP2, band interpolation and Boltzmann transport, 4 runs (13 atoms, 14 bands): from 8 s (48 irreducible k-points) to 13 s (585 irreducible k-points) on 4 vCPUs (AMD EPYC), summing to 40 s.", "Together these used 86 vCPU-minutes."]}}